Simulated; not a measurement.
{"formula": "Fr3Rb2IO6", "space_group": "C2/m", "property": "orbital make-up of the electronic states", "method": {"name": "r²SCAN, with Löwdin's projections of the states", "program": "our DFT code", "known_error": "In our tests on 61 crystals, our DFT code and VASP agreed within 0.05 eV on a centre and 1 point on a share nine times in ten, but another choice of orbitals often changes a share by 10 to 60% of itself, and typically moves a centre by 0.1 eV, or by 0.3 for an early metal's d and 0.7 for a metal's p."}, "notes": ["Our DFT code projects the states on free atoms' orbitals, made orthogonal by Löwdin's method, and our own script averages over energy, so counts and shares are approximate.", "A shell's centre is the mean energy of the middle 80% of its filled states, over all its element's atoms, and its marks are the means around their 10% and 90% points. Its count includes its share of the bonds, so a formally empty shell has one too.", "What a shell has below the lowest energy that is counted, as in the 2s bands of N, O and F, is left out, so its count can be short.", "Energies are from the valence-band top, and states are counted down to −12 eV, or −17 for Rb 4p. A shell may have gaps between its marks, so its centre is a mean and needn't be a level. Weight in a distant band can pull a mark far out, and the centre too.", "The shares of the highest filled and the lowest empty state are means over any states that are degenerate with them. Those within 0.3 eV can differ, since a flatter band nearby can outweigh that state.", "These states are calculated without spin–orbit coupling, which would split I 5p and Rb 4p.", "The remaining notes are on the crystal's structure and ground state.", "Nearly all the compounds of Fr from which the hull is built are copies of like elements' compounds, so a missing competing phase is likelier than usual.", "The gap in r²SCAN is typically 20 to 30% too narrow, by our tests."], "caution": "Some of these results are doubtful; see the notes after them.", "values": {"filled_shells": {"Rb 4p": {"electrons_per_atom": 6.0, "centre_eV": -10.06, "lower_mark_eV": -10.4, "upper_mark_eV": -9.7}, "I 5p": {"electrons_per_atom": 1.5, "centre_eV": -5.26, "lower_mark_eV": -5.6, "upper_mark_eV": -5.2}, "O 2p": {"electrons_per_atom": 5.2, "centre_eV": -1.58, "lower_mark_eV": -5.2, "upper_mark_eV": -0.1}}, "shares_within_0.3_eV_of_the_valence_band_top_percent": {"O 2p": 97, "the rest": 3}, "shares_within_0.3_eV_of_the_conduction_band_bottom_percent": {"O 2p": 17, "the rest": 83}, "shares_of_the_highest_filled_state_percent": {"O 2p": 97, "the rest": 3}, "shares_of_the_lowest_empty_state_percent": {"O 2p": 15, "the rest": 85}}, "structure": {"cell": {"a": 6.859, "b": 11.946, "c": 6.836, "beta": 107.77}, "sites": [["Fr", "2a", 0, 0, 0], ["Fr", "4g", 0, 0.3292, 0], ["Rb", "4h", 0, 0.167, 0.5], ["I", "2d", 0, 0.5, 0.5], ["O", "4i", 0.3325, 0, 0.6813], ["O", "8j", 0.1702, 0.3868, 0.6638]], "relaxed_in": "r²SCAN", "starting_structure": "a guess, made by putting other elements into another crystal's structure, with its cell estimated from like compounds, by learned potentials and a fit to DFT's volumes"}, "ground_state": {"method": "r²SCAN", "program": "our DFT code", "energy_above_hull_meV_per_atom": 4, "magnetic_order": "none"}, "notes_on_the_results": {"notes": ["The highest energy at which Rb 4p holds most of the states is −9.62 eV, and the next band begins 1.10 eV above that.", "The rest of the states lies in shells that aren't named, such as most elements' outer s, or in no orbital, as between the atoms. At the conduction-band bottom it is so large that the named shells are a poor description. Most metals' empty p shells aren't projected on, so their neighbours' counts and shares take in part of that weight."]}, "run_times": {"this_property": ["Our DFT code, r²SCAN single point with density of states (12 atoms, 100 k-points, 900-point k-mesh for the density of states): 50 s on 16 vCPUs (Intel Xeon)."]}}